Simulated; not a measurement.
{"material": "I4₁/amd TbVO₄(110) on I-42d SiO₂(001)", "family": "junctions of semiconductors and insulators", "design": {"substrate": "SiO2 I-42d", "film": "TbVO4", "fit": 1}, "method": "One abrupt interface between two stoichiometric slabs in vacuum, at 0 K, with the film strained to the substrate. Indices are on the axes of each space group's standard setting. Each crystal was relaxed beforehand in r²SCAN+rVV10 in VASP. The learned potential PET-MAD ranked its faces and endings, and with D3 chose the arrangement, and but for magnetic metals and some other magnets set the film's thinning and inner displacements and each slab's far face, which DFT holds as they are. r²SCAN+rVV10 in our DFT code (PAW, 480 eV, dipole correction) relaxed up to 6 Å on each side of the interface, and the same atoms of each slab alone, for up to three pairs of endings. The values are those of the pair with the highest work of separation less the cost of its two cuts, which is the potential's less what the bare slabs gain in DFT. That pair's bare substrate is then looked up in a table, made once beforehand, of the slabs that this library's calculations relaxed for the same cut of that face. The lowest in the same cell and on the same k-mesh is taken, unless one on another mesh, or in a smaller cell that tiles this one, is clearly lower. Any with more paired anions is passed over. The table's slab is run as it stands, in this cell and on this k-mesh, and here it's 0.73 J/m² lower than the search's own. So the work of separation, the substrate's bare levels and the dipole are that slab's. The bare film is the search's own, and may not be its lowest. The field that carries the joined cell's band edges to the interface is still fitted with the search's own slab. Band edges are those of the unstrained bulk crystals in HSE06, plus any spin–orbit shift, lined up by the atoms' potentials in each slab's middle, and followed to the interface along any field there. The spin–orbit shifts of TbVO₄ are from r²SCAN in VASP.", "check_against_measurements": {"summary": "The valence offsets were compared with published measurements on 103 pairs, whatever face was measured, and the conduction offsets on 40, many of them derived from measured gaps. They were 0.91 and 0.93 eV off (root mean square). Half of the valence offsets were within 0.38 eV, but 19 missed by over 1 eV, and the worst by 3.9 eV. Sorted afterwards, those with a face that is said to be made neutral by a partly filled plane, or with a warning of a field, did no better than predicting no change, and those with a gap of over 6 eV were about 1.2 eV off. The work and the dipole are unchecked. About a fifth of the library was added after this comparison: most of its magnets, ordered alloys and semimetals, every crystal of over 24 atoms, and those with Pr, Nd or a noble gas.", "properties": {"valence offset": {"bar": "missed, with a mean error in a change of 0.92 eV, against a bar of 0.35 and 1.76 for predicting no change", "least_change_taken_as_resolved": "0.95 eV"}, "conduction offset": {"bar": "missed, with a mean error in a change of 0.70 eV, against a bar of 0.35 and 1.42 for predicting no change", "least_change_taken_as_resolved": "0.95 eV"}}}, "known_limit": "Where our DFT code holds a lanthanide's 4f shell in the core, it uses pslibrary's PAW files with an added f projector. That projector was set by agreement with VASP, so a repeat in VASP isn't wholly independent. Our DFT code often warns that a k-mesh, which is shifted off Γ, lacks the crystal's symmetry. For 107 bulk crystals with that warning, the HSE06 gaps were within 0.1 eV of VASP's. Its effect on the slabs is untested.", "warnings": ["The 4f electrons of Tb are held in the core, as for a trivalent atom, by pslibrary's PAW files with an added f projector that was set by agreement with VASP.", "Nothing tests how far the two crystals would react in time, or whether this interface could be grown. Other faces, endings or oxygen contents can give very different values."], "caution": "Some of these results are doubtful; see the notes after them.", "substrate": {"formula": "SiO2", "space_group": "I-42d", "lattice_lengths_A": [4.886, 4.886, 7.298], "face": "(001)", "cells_in_the_ending": 1, "outer_planes_before_relaxing": "O, Si at 0.9 Å, O₂ at 1.8 Å, Si at 2.7 Å (the cut goes through a plane of O₂, and leaves it partly filled, with O)", "on_the_relaxed_bare_face": "each element's outermost atom lies at a depth of 0.0 Å for O and 1.1 Å for Si", "hse06_gap_eV": 7.83, "r2scan_rvv10_gap_without_spin_orbit_coupling_eV": 6.53, "spin_orbit_coupling_included": false, "bare_ionisation_energy_eV": 9.82, "bare_electron_affinity_eV": 1.99}, "film": {"formula": "TbVO4", "space_group": "I4_1/amd", "lattice_lengths_A": [7.128, 7.128, 6.293], "face": "(110)", "cells_in_the_ending": 1, "outer_planes_before_relaxing": "O₂, TbV at 0.9 Å, O₂ at 1.9 Å, O₂ at 2.5 Å", "on_the_relaxed_bare_face": "each element's outermost atom lies at a depth of 0.0 Å for O, 0.9 Å for V and 1.0 Å for Tb", "note": "The lattice lengths are the unstrained crystal's, and the bare levels the strained film's.", "hse06_gap_eV": 4.46, "r2scan_rvv10_gap_without_spin_orbit_coupling_eV": 3.3, "spin_orbit_coupling_included": true, "bare_ionisation_energy_eV": 8.67, "bare_electron_affinity_eV": 4.21}, "fit": "3 cells of TbVO₄(110) on 4 of SiO₂(001), with [1-10] along [100], in 95.5 Å² and 264 atoms; the film is strained by +3.5% and −3.1% in the plane and +0.6% along its normal", "values": {"valence_offset_eV": -0.0, "conduction_offset_eV": -3.38, "work_of_separation_J_per_m2": 1.16, "shortest_distance_across_A": 1.64, "interface_dipole_eV": -1.15, "alignment": "between types I and II, as the two valence edges are nearly level"}, "standard_errors": {}, "definitions": {"valence_offset_eV": "The film's valence edge less the substrate's.", "conduction_offset_eV": "The film's conduction edge less the substrate's.", "work_of_separation_J_per_m2": "The energy to part the interface into two relaxed slabs, with the film still strained.", "shortest_distance_across_A": "The shortest distance between an atom of the substrate and one of the film.", "interface_dipole_eV": "How far joining raises the film's levels against the substrate's, from where a common vacuum level puts them."}, "search": ["the learned potential PET-MAD, with D3's dispersion, relaxed 32 placings, and has a work of separation of 1.89 J/m² for this one, against its own bare slabs", "SiO₂ ends, before relaxing and in one cell of its face, in O, Si at 0.9 Å, O₂ at 1.8 Å, Si at 2.7 Å (the cut goes through a plane of O₂, and leaves it partly filled, with O)", "TbVO₄ ends, before relaxing and in one cell of its face, in O₂, TbV at 0.9 Å, O₂ at 1.9 Å, O₂ at 2.5 Å", "the potential has no spin, and was given Y in place of Tb"], "other_endings": [], "bonding": "shortest distance across 1.64 Å (O–Si, the film's atom first); contacts within 1.17 times their covalent radii and 0.7 Å of both atoms' shortest: O–Si 3.1 per nm² at 1.64–1.69 Å, Tb–O 3.1 per nm² at 2.06–2.13 Å", "structure": {"cell_A": [[-9.771, 0.0, 0.0], [-4.886, -9.771, 0.0], [0.0, 0.0, 51.84]], "symbols": "O Si O O Si O O Si O O Si O O Si O O Si O O Si O O Si O O Si O O Si O O Si O O Si O O Si O O Si O O Si O O Si O O Si O O Si O O Si O O Si O O Si O O Si O O Si O O Si O O Si O O Si O O Si O O Si O O Si O O Si O O Si O O Si O O Si O O Si O O Si O O Si O O Si O O Si O O Si O O Si O O O Tb V O O O O Tb V O O O O Tb V O O O O Tb V O O O O Tb V O O O O Tb V O O O O Tb V O O O O Tb V O O O O Tb V O O O O Tb V O O O O Tb V O O O O Tb V O O O O Tb V O O O O Tb V O O O O Tb V O O O O Tb V O O O O Tb V O O O O Tb V O O O O Tb V O O O O Tb V O O O O Tb V O O O O Tb V O O O O Tb V O O O O Tb V O O", "substrate_atoms": 120, "positions_from_the_learned_potential_A": [[-7.59, -1.72, 6.75], [-7.09, -0.61, 7.64], [-5.57, -0.36, 8.05], [-7.98, -4.47, 8.5], [-9.44, -4.69, 9.18], [-5.14, -3.32, 9.79], [-9.22, -0.89, 10.35], [-9.71, -2.28, 10.99], [-8.57, -2.94, 11.92], [-6.14, -1.95, 11.85], [-7.33, -2.44, 12.82], [-7.86, -1.22, 13.73], [-6.8, -3.66, 13.73], [-7.33, -0.0, 14.64], [-6.11, -0.53, 15.56], [-8.55, -4.36, 15.56], [-9.77, -4.89, 16.47], [-5.41, -3.66, 17.38], [-9.24, -1.22, 17.38], [-9.77, -2.44, 18.29], [-8.55, -2.94, 19.2], [-6.1, -2.0, 19.25], [-7.31, -2.58, 20.15], [-7.66, -1.45, 21.23], [-6.98, -3.96, 20.9], [-7.13, -0.12, 21.98], [-5.64, -0.27, 22.57], [-8.91, -4.91, 22.62], [-9.96, -5.92, 23.32], [-9.07, -2.06, 24.46], [-2.71, -1.72, 6.75], [-2.2, -0.61, 7.64], [-0.68, -0.36, 8.05], [-3.1, -4.47, 8.5], [-4.55, -4.69, 9.18], [-10.03, -3.32, 9.79], [-4.33, -0.89, 10.35], [-4.83, -2.28, 10.99], [-3.69, -2.94, 11.92], [-1.26, -1.95, 11.85], [-2.44, -2.44, 12.82], [-2.97, -1.22, 13.73], [-1.92, -3.66, 13.73], [-2.44, -0.0, 14.64], [-1.22, -0.53, 15.56], [-3.66, -4.36, 15.56], [-4.89, -4.89, 16.47], [-10.3, -3.66, 17.38], [-4.36, -1.22, 17.38], [-4.89, -2.44, 18.29], [-3.65, -2.97, 19.18], [-1.22, -1.94, 19.21], [-2.42, -2.53, 20.12], [-2.87, -1.38, 21.16], [-11.68, -3.82, 20.94], [-2.13, -0.15, 21.89], [-0.87, -0.67, 22.74], [-3.96, -4.18, 22.55], [-4.91, -4.53, 23.83], [-9.76, -8.94, 24.84], [-7.59, -6.61, 6.75], [-7.09, -5.5, 7.64], [-5.57, -5.24, 8.05], [-7.98, -9.35, 8.5], [-9.44, -9.57, 9.18], [-5.14, -8.21, 9.79], [-9.22, -5.77, 10.35], [-9.71, -7.17, 10.99], [-8.57, -7.82, 11.92], [-6.14, -6.84, 11.85], [-7.33, -7.33, 12.82], [-7.86, -6.11, 13.73], [-6.8, -8.55, 13.73], [-7.33, -4.89, 14.64], [-6.11, -5.41, 15.56], [-8.55, -9.24, 15.56], [-4.89, 0.0, 16.47], [-5.41, -8.55, 17.38], [-9.24, -6.11, 17.38], [-9.77, -7.33, 18.29], [-8.56, -7.76, 19.3], [-6.12, -6.8, 19.16], [-7.2, -7.48, 20.15], [-7.34, -6.49, 21.4], [-6.59, -8.87, 20.72], [-7.4, -5.02, 22.05], [-6.41, -4.76, 23.28], [-8.04, -9.21, 22.9], [-9.59, -8.91, 23.27], [-9.93, -7.41, 22.7], [-12.48, -6.61, 6.75], [-11.97, -5.5, 7.64], [-10.45, -5.24, 8.05], [-12.87, -9.35, 8.5], [-14.32, -9.57, 9.18], [-10.03, -8.21, 9.79], [-4.33, -5.77, 10.35], [-4.83, -7.17, 10.99], [-13.46, -7.82, 11.92], [-11.03, -6.84, 11.85], [-12.21, -7.33, 12.82], [-12.74, -6.11, 13.73], [-11.69, -8.55, 13.73], [-2.44, -4.89, 14.64], [-10.99, -5.41, 15.56], [-13.44, -9.24, 15.56], [0.0, 0.0, 16.47], [-10.3, -8.55, 17.38], [-4.36, -6.11, 17.38], [-4.89, -7.33, 18.29], [-13.44, -7.87, 19.16], [-11.01, -6.85, 19.22], [-12.25, -7.37, 20.12], [-12.79, -6.18, 21.07], [-11.88, -8.67, 20.96], [-2.64, -4.87, 21.93], [-11.42, -5.27, 23.14], [-13.08, -9.62, 23.16], [-9.45, -0.65, 23.83], [-4.39, -5.81, 24.61], [-5.57, -6.23, 45.09], [-11.98, -5.44, 45.08], [-6.32, -4.2, 44.02], [-11.21, -4.2, 44.22], [-7.31, -6.34, 43.27], [-10.21, -5.33, 43.28], [-7.83, -3.69, 42.51], [-9.7, -7.98, 42.52], [-8.77, -5.83, 41.65], [-8.77, -2.57, 41.6], [-9.68, -3.68, 40.69], [-7.86, -7.98, 40.68], [-10.3, -6.34, 40.01], [-7.23, -5.32, 40.01], [-11.21, -4.2, 39.08], [-6.32, -4.2, 39.08], [-12.12, -6.35, 38.15], [-5.4, -5.32, 38.16], [-7.84, -6.94, 37.48], [-9.68, -4.72, 37.48], [-8.76, -2.58, 36.55], [-8.77, -5.83, 36.55], [-9.69, -6.93, 35.62], [-7.85, -4.73, 35.62], [-5.41, -6.36, 34.95], [-12.13, -5.31, 34.94], [-6.32, -4.2, 34.01], [-11.21, -4.2, 34.01], [-7.24, -6.35, 33.08], [-10.29, -5.32, 33.09], [-7.84, -3.69, 32.41], [-9.68, -7.98, 32.41], [-8.76, -5.83, 31.48], [-8.77, -2.58, 31.48], [-9.69, -3.67, 30.53], [-7.84, -7.97, 30.57], [-10.24, -6.39, 29.91], [-7.27, -5.32, 29.85], [-11.24, -4.17, 28.9], [-6.33, -4.18, 28.97], [-12.0, -6.27, 28.09], [-5.48, -5.3, 28.0], [-7.99, -7.05, 27.14], [-9.69, -4.63, 27.3], [-8.73, -2.62, 26.48], [-8.71, -5.67, 26.33], [-9.67, -6.06, 24.92], [-7.6, -4.58, 25.84], [-10.45, -9.48, 45.09], [-7.09, -8.69, 45.08], [-11.21, -7.46, 44.02], [-6.32, -7.46, 44.22], [-12.2, -9.6, 43.27], [-5.33, -8.58, 43.28], [-12.71, -6.95, 42.51], [-9.7, -1.46, 42.52], [-13.65, -9.09, 41.65], [-3.88, -5.83, 41.6], [-4.79, -6.94, 40.69], [-7.86, -1.47, 40.68], [-5.42, -9.6, 40.01], [-12.12, -8.58, 40.01], [-6.32, -7.46, 39.08], [-11.21, -7.46, 39.08], [-7.24, -9.61, 38.15], [-10.29, -8.57, 38.16], [-7.84, -0.43, 37.48], [-4.8, -7.98, 37.48], [-3.88, -5.83, 36.55], [-13.65, -9.09, 36.55], [-9.69, -0.42, 35.62], [-12.74, -7.99, 35.62], [-10.29, -9.62, 34.95], [-7.24, -8.56, 34.94], [-11.21, -7.46, 34.01], [-6.32, -7.46, 34.01], [-12.12, -9.61, 33.08], [-5.4, -8.57, 33.09], [-12.73, -6.94, 32.41], [-9.68, -1.46, 32.41], [-13.65, -9.09, 31.48], [-3.88, -5.83, 31.48], [-4.81, -6.93, 30.55], [-7.84, -1.46, 30.57], [-5.35, -9.67, 29.9], [-12.15, -8.57, 29.86], [-6.39, -7.41, 28.92], [-11.17, -7.47, 28.99], [-7.16, -9.54, 28.12], [-10.31, -8.63, 28.08], [-7.97, -0.54, 27.2], [-4.78, -7.9, 27.44], [-3.83, -5.95, 26.6], [-13.65, -8.96, 26.41], [-4.98, -9.5, 25.15], [-12.56, -7.91, 25.82], [-10.45, -2.97, 45.09], [-7.09, -2.18, 45.08], [-1.44, -0.95, 44.02], [-6.32, -0.95, 44.22], [-2.43, -3.08, 43.27], [-5.33, -2.07, 43.28], [-2.94, -0.43, 42.51], [-4.81, -4.72, 42.52], [-3.88, -2.58, 41.65], [-8.77, -9.09, 41.6], [-4.79, -0.42, 40.69], [-2.97, -4.73, 40.68], [-5.42, -3.09, 40.01], [-2.35, -2.06, 40.01], [-6.32, -0.95, 39.08], [-1.44, -0.95, 39.08], [-7.24, -3.09, 38.15], [-10.29, -2.06, 38.16], [-2.96, -3.69, 37.48], [-4.8, -1.46, 37.48], [-8.76, -9.09, 36.55], [-3.88, -2.58, 36.55], [-4.8, -3.68, 35.62], [-2.96, -1.47, 35.62], [-10.29, -3.1, 34.95], [-7.24, -2.05, 34.94], [-1.44, -0.95, 34.01], [-6.32, -0.95, 34.01], [-2.35, -3.09, 33.08], [-5.4, -2.06, 33.09], [-2.96, -0.43, 32.41], [-4.8, -4.72, 32.41], [-3.88, -2.58, 31.48], [-8.77, -9.09, 31.48], [-4.8, -0.42, 30.54], [-2.96, -4.72, 30.55], [-5.38, -3.1, 29.88], [-2.36, -2.08, 29.84], [-6.37, -0.94, 28.92], [-1.4, -0.96, 28.97], [-7.23, -3.01, 28.11], [-10.34, -2.07, 27.97], [-3.07, -3.78, 27.11], [-4.86, -1.5, 27.26], [-8.76, -9.25, 26.6], [-3.91, -2.53, 26.23], [-4.85, -3.28, 24.93], [-2.86, -1.42, 25.65]], "relaxed_positions_A": [[-7.59, -1.72, 6.75], [-7.09, -0.61, 7.64], [-5.57, -0.36, 8.05], [-7.98, -4.47, 8.5], [-9.44, -4.69, 9.18], [-5.14, -3.32, 9.79], [-9.22, -0.89, 10.35], [-9.71, -2.28, 10.99], [-8.57, -2.94, 11.92], [-6.14, -1.95, 11.85], [-7.33, -2.44, 12.82], [-7.86, -1.22, 13.73], [-6.8, -3.66, 13.73], [-7.33, 0.0, 14.64], [-6.11, -0.53, 15.56], [-8.55, -4.36, 15.56], [-9.77, -4.89, 16.47], [-5.41, -3.66, 17.38], [-9.24, -1.22, 17.38], [-9.77, -2.44, 18.29], [-8.56, -2.95, 19.2], [-6.09, -2.0, 19.26], [-7.31, -2.58, 20.14], [-7.67, -1.46, 21.23], [-6.96, -3.96, 20.9], [-7.12, -0.13, 21.96], [-5.62, -0.3, 22.54], [-8.92, -4.91, 22.59], [-9.95, -5.93, 23.29], [-9.03, -2.08, 24.41], [-2.71, -1.72, 6.75], [-2.2, -0.61, 7.64], [-0.68, -0.36, 8.05], [-3.1, -4.47, 8.5], [-4.55, -4.69, 9.18], [-10.03, -3.32, 9.79], [-4.33, -0.89, 10.35], [-4.83, -2.28, 10.99], [-3.69, -2.94, 11.92], [-1.26, -1.95, 11.85], [-2.44, -2.44, 12.82], [-2.97, -1.22, 13.73], [-1.92, -3.66, 13.73], [-2.44, 0.0, 14.64], [-1.22, -0.53, 15.56], [-3.66, -4.36, 15.56], [-4.89, -4.89, 16.47], [-10.3, -3.66, 17.38], [-4.36, -1.22, 17.38], [-4.89, -2.44, 18.29], [-3.66, -2.97, 19.2], [-1.22, -1.95, 19.23], [-2.42, -2.54, 20.13], [-2.86, -1.4, 21.19], [-11.68, -3.84, 20.95], [-2.13, -0.15, 21.9], [-0.85, -0.66, 22.74], [-3.96, -4.22, 22.58], [-4.92, -4.63, 23.82], [-9.82, -8.96, 24.82], [-7.59, -6.61, 6.75], [-7.09, -5.5, 7.64], [-5.57, -5.24, 8.05], [-7.98, -9.35, 8.5], [-9.44, -9.57, 9.18], [-5.14, -8.21, 9.79], [-9.22, -5.77, 10.35], [-9.71, -7.17, 10.99], [-8.57, -7.82, 11.92], [-6.14, -6.84, 11.85], [-7.33, -7.33, 12.82], [-7.86, -6.11, 13.73], [-6.8, -8.55, 13.73], [-7.33, -4.89, 14.64], [-6.11, -5.41, 15.56], [-8.55, -9.24, 15.56], [-4.89, 0.0, 16.47], [-5.41, -8.55, 17.38], [-9.24, -6.11, 17.38], [-9.77, -7.33, 18.29], [-8.57, -7.76, 19.31], [-6.12, -6.8, 19.17], [-7.2, -7.49, 20.15], [-7.33, -6.5, 21.41], [-6.61, -8.88, 20.73], [-7.4, -5.02, 22.03], [-6.43, -4.76, 23.29], [-8.03, -9.23, 22.93], [-9.59, -8.93, 23.25], [-9.92, -7.42, 22.68], [-12.48, -6.61, 6.75], [-11.97, -5.5, 7.64], [-10.45, -5.24, 8.05], [-12.87, -9.35, 8.5], [-14.32, -9.57, 9.18], [-10.03, -8.21, 9.79], [-4.33, -5.77, 10.35], [-4.83, -7.17, 10.99], [-13.46, -7.82, 11.92], [-11.03, -6.84, 11.85], [-12.21, -7.33, 12.82], [-12.74, -6.11, 13.73], [-11.69, -8.55, 13.73], [-2.44, -4.89, 14.64], [-10.99, -5.41, 15.56], [-13.44, -9.24, 15.56], [0.0, 0.0, 16.47], [-10.3, -8.55, 17.38], [-4.36, -6.11, 17.38], [-4.89, -7.33, 18.29], [-13.44, -7.87, 19.16], [-11.01, -6.84, 19.22], [-12.25, -7.37, 20.11], [-12.78, -6.21, 21.09], [-11.87, -8.68, 20.94], [-2.64, -4.89, 21.94], [-11.42, -5.28, 23.16], [-13.05, -9.61, 23.16], [-9.41, -0.66, 23.8], [-4.46, -5.97, 24.55], [-5.56, -6.22, 45.1], [-11.97, -5.43, 45.09], [-6.32, -4.2, 44.03], [-11.21, -4.2, 44.23], [-7.31, -6.33, 43.28], [-10.21, -5.32, 43.28], [-7.82, -3.68, 42.52], [-9.69, -7.97, 42.52], [-8.76, -5.83, 41.65], [-8.76, -2.57, 41.61], [-9.68, -3.68, 40.7], [-7.85, -7.98, 40.69], [-10.3, -6.34, 40.02], [-7.23, -5.32, 40.01], [-11.2, -4.2, 39.09], [-6.32, -4.2, 39.09], [-12.12, -6.34, 38.16], [-5.4, -5.31, 38.16], [-7.84, -6.94, 37.49], [-9.68, -4.72, 37.49], [-8.76, -2.57, 36.56], [-8.76, -5.83, 36.56], [-9.68, -6.93, 35.63], [-7.85, -4.73, 35.62], [-5.4, -6.35, 34.95], [-12.12, -5.3, 34.95], [-6.32, -4.2, 34.02], [-11.2, -4.2, 34.02], [-7.24, -6.34, 33.09], [-10.28, -5.31, 33.1], [-7.84, -3.68, 32.42], [-9.68, -7.97, 32.42], [-8.76, -5.83, 31.49], [-8.76, -2.57, 31.49], [-9.68, -3.67, 30.54], [-7.83, -7.97, 30.58], [-10.24, -6.39, 29.9], [-7.27, -5.31, 29.85], [-11.23, -4.16, 28.9], [-6.33, -4.17, 28.97], [-12.01, -6.28, 28.09], [-5.48, -5.28, 27.98], [-7.98, -7.04, 27.12], [-9.69, -4.64, 27.27], [-8.73, -2.6, 26.46], [-8.68, -5.66, 26.31], [-9.61, -6.07, 24.9], [-7.57, -4.56, 25.85], [-10.45, -9.48, 45.1], [-7.09, -8.69, 45.09], [-11.21, -7.46, 44.03], [-6.32, -7.46, 44.23], [-12.2, -9.59, 43.28], [-5.32, -8.58, 43.28], [-12.71, -6.94, 42.52], [-9.69, -1.46, 42.52], [-13.65, -9.08, 41.65], [-3.88, -5.83, 41.61], [-4.79, -6.93, 40.7], [-7.85, -1.46, 40.69], [-5.41, -9.6, 40.02], [-12.12, -8.57, 40.01], [-6.32, -7.46, 39.09], [-11.2, -7.46, 39.09], [-7.24, -9.6, 38.16], [-10.28, -8.57, 38.16], [-7.84, -0.42, 37.49], [-4.79, -7.97, 37.49], [-3.87, -5.83, 36.56], [-13.65, -9.08, 36.56], [-9.68, -0.42, 35.63], [-12.73, -7.98, 35.62], [-10.29, -9.61, 34.95], [-7.24, -8.56, 34.95], [-11.2, -7.46, 34.02], [-6.32, -7.46, 34.02], [-12.12, -9.6, 33.09], [-5.4, -8.57, 33.1], [-12.73, -6.94, 32.42], [-9.68, -1.46, 32.42], [-13.65, -9.08, 31.49], [-3.88, -5.83, 31.49], [-4.81, -6.92, 30.55], [-7.83, -1.46, 30.59], [-5.34, -9.67, 29.91], [-12.15, -8.56, 29.85], [-6.39, -7.4, 28.91], [-11.17, -7.46, 28.98], [-7.15, -9.53, 28.11], [-10.31, -8.63, 28.06], [-7.96, -0.52, 27.2], [-4.77, -7.87, 27.42], [-3.84, -5.9, 26.56], [-13.63, -8.94, 26.41], [-4.94, -9.53, 25.16], [-12.54, -7.89, 25.81], [-10.45, -2.96, 45.1], [-7.09, -2.17, 45.09], [-1.43, -0.94, 44.03], [-6.32, -0.94, 44.23], [-2.42, -3.08, 43.28], [-5.32, -2.07, 43.28], [-2.94, -0.43, 42.52], [-4.81, -4.71, 42.52], [-3.88, -2.57, 41.65], [-8.76, -9.08, 41.61], [-4.79, -0.42, 40.7], [-2.97, -4.72, 40.69], [-5.41, -3.08, 40.02], [-2.34, -2.06, 40.01], [-6.32, -0.94, 39.09], [-1.43, -0.94, 39.09], [-7.24, -3.09, 38.16], [-10.28, -2.05, 38.16], [-2.95, -3.68, 37.49], [-4.79, -1.46, 37.49], [-8.76, -9.08, 36.56], [-3.88, -2.57, 36.56], [-4.8, -3.67, 35.63], [-2.96, -1.47, 35.62], [-10.29, -3.1, 34.95], [-7.24, -2.04, 34.95], [-1.43, -0.94, 34.02], [-6.32, -0.94, 34.02], [-2.35, -3.09, 33.09], [-5.4, -2.05, 33.1], [-2.95, -0.42, 32.42], [-4.79, -4.72, 32.42], [-3.87, -2.57, 31.49], [-8.76, -9.08, 31.49], [-4.79, -0.41, 30.55], [-2.95, -4.72, 30.56], [-5.38, -3.11, 29.89], [-2.36, -2.07, 29.85], [-6.37, -0.93, 28.91], [-1.4, -0.95, 28.97], [-7.24, -3.0, 28.13], [-10.34, -2.07, 27.97], [-3.04, -3.76, 27.16], [-4.86, -1.51, 27.24], [-8.76, -9.24, 26.56], [-3.89, -2.55, 26.24], [-4.8, -3.44, 25.01], [-2.86, -1.44, 25.63]], "largest_force_eV_per_A": 0.045}, "notes_on_the_results": {"warnings": ["SiO₂'s bare levels, and so the dipole, are those of its partly filled plane, and may be far from a real surface's. So may the line-up, where the crystals hardly bond.", "The joined cell has rearranged, moving an atom of O in SiO₂ by 2.5 Å, and another search could end elsewhere.", "Alone, the slab of SiO₂ has rearranged, moving an atom of O by 2.5 Å. Its bare levels are that slab's, and the work is measured against it.", "The method joins the film to the table's slab again only where under 0.5 J/m² of work is left, so this joined cell is the search's own, and may not be the lowest. A lower one would have a higher work, and could have another line-up and dipole.", "The comparison with measurements had each search's own bare slabs and joined cell, so it doesn't test a work that is found this way."]}, "run_times": ["structure search with the learned potential PET-MAD and D3 (264 atoms): 1,083 s on 16 vCPUs (AMD EPYC).", "r²SCAN+rVV10 potentials and edges of a bulk crystal in our DFT code, 2 runs (6 to 12 atoms): 6 to 8 s each on 16 vCPUs (AMD EPYC).", "HSE06 band edges of a bulk crystal in our DFT code (6 atoms): 8 s on 16 vCPUs (AMD EPYC).", "HSE06 band edges of a bulk crystal in our DFT code (12 atoms): 52 s on 16 vCPUs (AMD EPYC).", "r²SCAN+rVV10 relaxation of a slab in our DFT code, 3 runs (120 to 264 atoms): 84 to 842 s each on 16 vCPUs (Intel Xeon).", "r²SCAN+rVV10 single point of a slab in our DFT code, 3 runs (120 to 264 atoms): 73 to 599 s each on 16 vCPUs (Intel Xeon).", "r²SCAN+rVV10 single point of the table's slab in our DFT code (120 atoms): 153 s on 16 vCPUs (Intel Xeon).", "HSE06 band edges of SiO₂, at listed points and over the zone, in our DFT code (6 atoms): 9 s on 16 vCPUs (AMD EPYC).", "HSE06 band edges of TbVO₄, at listed points and over the zone, in our DFT code (12 atoms): 20 s on 16 vCPUs (AMD EPYC)."]}